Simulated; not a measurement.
{"material": "amorphous Si₆₅Y₂₅La₁₀ oxynitride with 36% N", "family": "silicate, aluminate and oxynitride glasses", "design": {"Al": 0, "Mg": 0, "Sr": 0, "La": 10, "Y": 25, "Sc": 0, "Ta": 0, "Ti": 0, "nitrogen": 36}, "nominal_atomic_percent": {"Si": 25.52, "Y": 9.82, "La": 3.93, "O": 38.87, "N": 21.86}, "method": "One small cell of this glass, which a learned potential quenched from the melt. r²SCAN in the DFT code relaxed the atoms without spin, in a cell whose volume the potential had set, and HSE06 was run on the result. A gap lies between a cell's highest filled and lowest empty levels at Γ, so tail and defect states count. The formation energy is from the elements' crystals and O₂ and N₂ molecules, with no correction. The quench is many orders of magnitude faster than any real melt's, and the glass has no hydrogen or pores, so a deposited film may be denser or lighter. This composition may crystallise, unmix or lose nitrogen when it is really melted.", "check_against_measurements": "None of these values has been checked against measurements.", "atoms_in_the_cell": {"La": 3, "N": 18, "O": 30, "Si": 21, "Y": 7}, "shows_crystalline_order": false, "formation_energy_ev_per_atom": -2.436, "r2scan_gap_ev": 3.928, "hse06_gap_ev": 4.845, "relaxation": {"converged": true, "steps": 9, "energy_change_ev": -0.168, "largest_force_left_ev_per_angstrom": 0.028}, "structure_from_the_learned_potential": {"cubic_cell_side_angstrom": 10.14, "positions_angstrom": {"La": [[8.43, 5.082, 6.023], [8.499, 0.578, 10.078], [1.334, 2.806, 5.33]], "N": [[8.937, 5.193, 1.902], [6.307, 1.655, 9.909], [7.555, 2.693, 6.118], [2.164, 9.448, 2.66], [9.513, 3.766, 4.341], [2.979, 6.948, 3.445], [6.674, 4.352, 0.418], [5.092, 9.401, 9.005], [3.518, 1.413, 3.718], [9.487, 7.74, 9.996], [1.747, 8.866, 8.731], [7.824, 0.076, 5.187], [5.825, 1.105, 6.943], [1.381, 6.065, 8.436], [5.575, 8.674, 3.779], [2.073, 5.383, 5.543], [9.05, 5.015, 9.282], [1.994, 7.106, 0.755]], "O": [[5.722, 3.64, 8.013], [6.428, 5.378, 5.4], [8.114, 7.805, 4.524], [2.643, 1.451, 8.558], [4.764, 3.166, 5.457], [1.49, 3.683, 9.683], [6.406, 9.59, 1.213], [0.233, 6.335, 3.697], [9.52, 9.694, 1.97], [1.13, 0.487, 6.619], [1.498, 1.416, 1.683], [1.401, 8.113, 5.272], [4.622, 5.965, 0.217], [8.519, 0.363, 7.706], [3.554, 9.76, 6.885], [6.977, 6.767, 9.335], [0.232, 0.961, 3.991], [6.565, 7.001, 1.74], [6.176, 2.21, 3.318], [8.84, 2.656, 0.827], [5.894, 8.669, 6.356], [0.245, 3.797, 7.279], [3.835, 6.459, 7.203], [4.045, 3.33, 9.933], [2.901, 3.931, 7.55], [4.236, 8.248, 1.464], [8.842, 7.162, 7.422], [4.229, 4.078, 3.136], [4.048, 0.756, 1.022], [1.406, 4.225, 2.691]], "Si": [[2.157, 0.052, 7.793], [10.057, 4.714, 3.066], [5.754, 3.199, 9.622], [0.677, 0.271, 2.607], [0.986, 7.555, 9.546], [5.714, 8.409, 2.145], [2.702, 7.907, 2.047], [7.533, 1.022, 6.575], [1.644, 6.669, 4.523], [6.85, 8.809, 4.921], [8.425, 4.214, 0.623], [2.484, 5.551, 7.18], [2.978, 0.855, 2.204], [8.593, 6.722, 8.982], [4.723, 2.643, 3.808], [2.791, 3.017, 8.899], [6.211, 5.986, 0.414], [0.442, 4.592, 8.676], [5.18, 9.778, 7.383], [5.908, 2.789, 6.623], [5.375, 0.331, 0.152]], "Y": [[9.666, 9.008, 6.215], [3.781, 7.596, 9.145], [3.434, 9.266, 4.673], [8.878, 7.41, 2.288], [8.22, 1.997, 3.87], [4.474, 5.569, 4.88], [2.975, 4.847, 1.424]]}}, "structure_relaxed_by_dft": {"cubic_cell_side_angstrom": 10.14, "positions_angstrom": {"La": [[8.421, 5.064, 6.086], [8.542, 0.581, 10.062], [1.357, 2.838, 5.317]], "N": [[8.958, 5.167, 1.874], [6.31, 1.648, 9.902], [7.547, 2.668, 6.117], [2.179, 9.432, 2.666], [9.523, 3.759, 4.352], [2.979, 6.908, 3.436], [6.688, 4.346, 0.407], [5.103, 9.386, 8.996], [3.54, 1.385, 3.7], [9.488, 7.748, 10.0], [1.768, 8.907, 8.793], [7.81, 0.038, 5.234], [5.823, 1.1, 6.965], [1.359, 6.113, 8.42], [5.579, 8.697, 3.754], [2.054, 5.376, 5.543], [9.045, 5.037, 9.238], [1.975, 7.085, 0.776]], "O": [[5.738, 3.626, 8.01], [6.396, 5.384, 5.49], [8.069, 7.764, 4.519], [2.621, 1.515, 8.525], [4.754, 3.139, 5.454], [1.525, 3.751, 9.71], [6.397, 9.579, 1.206], [0.227, 6.321, 3.689], [9.536, 9.672, 1.999], [1.104, 0.479, 6.653], [1.494, 1.404, 1.723], [1.395, 8.102, 5.245], [4.618, 5.966, 0.216], [8.518, 0.369, 7.725], [3.528, 9.783, 6.897], [6.986, 6.77, 9.341], [0.232, 0.937, 4.035], [6.56, 6.988, 1.737], [6.184, 2.219, 3.315], [8.907, 2.672, 0.669], [5.805, 8.684, 6.297], [0.294, 3.771, 7.312], [3.801, 6.54, 7.165], [4.061, 3.317, 9.949], [2.961, 4.018, 7.581], [4.226, 8.244, 1.453], [8.829, 7.198, 7.404], [4.233, 4.056, 3.142], [4.027, 0.73, 0.986], [1.398, 4.198, 2.697]], "Si": [[2.144, 0.074, 7.816], [10.054, 4.702, 3.073], [5.761, 3.192, 9.619], [0.676, 0.266, 2.646], [0.996, 7.576, 9.558], [5.702, 8.394, 2.127], [2.708, 7.888, 2.056], [7.521, 1.011, 6.6], [1.643, 6.656, 4.514], [6.836, 8.796, 4.909], [8.444, 4.218, 0.565], [2.472, 5.605, 7.17], [2.98, 0.826, 2.194], [8.598, 6.753, 8.96], [4.732, 2.624, 3.803], [2.802, 3.071, 8.897], [6.206, 5.973, 0.396], [0.46, 4.619, 8.673], [5.153, 9.781, 7.375], [5.903, 2.778, 6.617], [5.382, 0.323, 0.139]], "Y": [[9.657, 9.009, 6.207], [3.787, 7.595, 9.132], [3.459, 9.257, 4.693], [8.907, 7.395, 2.272], [8.193, 1.994, 3.931], [4.491, 5.545, 4.878], [2.949, 4.84, 1.448]]}}, "run_times": ["a learned potential's quench at 7 K/ps in LAMMPS, 4 melts to a run, 4 runs (397 to 400 atoms): 3,405 to 3,436 s each on 4 vCPUs (AMD EPYC).", "a learned potential's quench of 6 small cells in LAMMPS (79 atoms): 162 s on 4 vCPUs (AMD EPYC).", "r²SCAN relaxation, 6 runs (79 atoms): 19 to 57 s each on 16 vCPUs (AMD EPYC).", "r²SCAN single point, 6 runs (79 atoms): 6 to 9 s each on 16 vCPUs (AMD EPYC).", "HSE06 single point, 6 runs (79 atoms): 12 to 19 s each on 16 vCPUs (AMD EPYC, Intel Xeon)."]}